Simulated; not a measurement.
{"material": "P4/nmm BaHCl(101) on P-4m2 Ga₂AsP(100) [zincblende (110)]", "family": "junctions of semiconductors and insulators", "design": {"substrate": "Ga2AsP", "film": "BaHCl", "fit": 1}, "method": "One abrupt interface between two stoichiometric slabs in vacuum, at 0 K, with the film strained to the substrate. Indices are on the axes of each space group's standard setting. Each crystal was relaxed beforehand in r²SCAN+rVV10 in VASP. The learned potential PET-MAD ranked its faces and endings, and with D3 chose the arrangement, and but for magnetic metals and some other magnets set the film's thinning and inner displacements and each slab's far face, which DFT holds as they are. r²SCAN+rVV10 in our DFT code (PAW, 480 eV, dipole correction) relaxed up to 6 Å on each side of the interface, and the same atoms of each slab alone, for up to three pairs of endings. The values are those of the pair with the highest work of separation less the cost of its two cuts, which is the potential's less what the bare slabs gain in DFT. Band edges are those of the unstrained bulk crystals in HSE06, plus any spin–orbit shift from r²SCAN in VASP, lined up by the atoms' potentials in each slab's middle, and followed to the interface along any field there.", "check_against_measurements": {"summary": "The valence offsets were compared with published measurements on 103 pairs, whatever face was measured, and the conduction offsets on 40, many of them derived from measured gaps. They were 0.91 and 0.93 eV off (root mean square). Half of the valence offsets were within 0.38 eV, but 19 missed by over 1 eV, and the worst by 3.9 eV. Sorted afterwards, those with a face that is said to be made neutral by a partly filled plane, or with a warning of a field, did no better than predicting no change, and those with a gap of over 6 eV were about 1.2 eV off. The work and the dipole are unchecked. About a fifth of the library was added after this comparison: most of its magnets, ordered alloys and semimetals, every crystal of over 24 atoms, and those with Pr, Nd or a noble gas.", "properties": {"valence offset": {"bar": "missed, with a mean error in a change of 0.92 eV, against a bar of 0.35 and 1.76 for predicting no change", "least_change_taken_as_resolved": "0.95 eV"}, "conduction offset": {"bar": "missed, with a mean error in a change of 0.70 eV, against a bar of 0.35 and 1.42 for predicting no change", "least_change_taken_as_resolved": "0.95 eV"}}}, "warnings": ["Under this face, Ga₂AsP's ordered cell has planes with unlike shares of As and P, where a random alloy's are alike. So its bare levels and the values belong to this ordering and ending, and needn't be the alloy's.", "Ga₂AsP is a small ordered cell, which stands for a crystal whose mixed atoms are usually disordered. Its gap and band edges may differ from a random one's by a few tenths of an eV.", "Nothing tests how far the two crystals would react in time, or whether this interface could be grown. Other faces, endings or oxygen contents can give very different values."], "caution": "Some of these results are doubtful; see the notes after them.", "substrate": {"formula": "Ga2AsP", "space_group": "P-4m2", "lattice_lengths_A": [3.912, 3.912, 5.561], "face": "(100)", "cells_in_the_ending": 1, "outer_planes_before_relaxing": "GaP, GaAs at 2.0 Å", "on_the_relaxed_bare_face": "each element's outermost atom lies at a depth of 0.0 Å for P, 0.5 Å for Ga and 2.1 Å for As", "hse06_gap_eV": 1.76, "r2scan_rvv10_gap_without_spin_orbit_coupling_eV": 1.45, "spin_orbit_coupling_included": true, "bare_ionisation_energy_eV": 5.4, "bare_electron_affinity_eV": 3.64}, "film": {"formula": "BaHCl", "space_group": "P4/nmm", "lattice_lengths_A": [4.369, 4.369, 7.188], "face": "(101)", "cells_in_the_ending": 1, "outer_planes_before_relaxing": "Cl, H at 0.6 Å, Ba at 1.3 Å, Ba at 1.7 Å", "on_the_relaxed_bare_face": "each element's outermost atom lies at a depth of 0.0 Å for Cl, 0.4 Å for H and 1.1 Å for Ba", "note": "The lattice lengths are the unstrained crystal's, and the bare levels the strained film's.", "hse06_gap_eV": 4.43, "r2scan_rvv10_gap_without_spin_orbit_coupling_eV": 3.65, "spin_orbit_coupling_included": true, "bare_ionisation_energy_eV": 6.66, "bare_electron_affinity_eV": 2.23}, "fit": "3 cells of BaHCl(101) on 5 of Ga₂AsP(100), with [1-1-1] along [02-1], in 108.8 Å² and 210 atoms; the film is strained by +1.5% and −2.8% in the plane and +0.5% along its normal", "values": {"valence_offset_eV": -2.78, "conduction_offset_eV": -0.11, "work_of_separation_J_per_m2": 0.69, "shortest_distance_across_A": 1.69, "interface_dipole_eV": -1.51, "alignment": "between types I and II, as the two conduction edges are nearly level"}, "standard_errors": {}, "definitions": {"valence_offset_eV": "The film's valence edge less the substrate's.", "conduction_offset_eV": "The film's conduction edge less the substrate's.", "work_of_separation_J_per_m2": "The energy to part the interface into two relaxed slabs, with the film still strained.", "shortest_distance_across_A": "The shortest distance between an atom of the substrate and one of the film.", "interface_dipole_eV": "How far joining raises the film's levels against the substrate's, from where a common vacuum level puts them."}, "search": ["the learned potential PET-MAD, with D3's dispersion, relaxed 32 placings of 2 pairs of endings, and has a work of separation of 0.66 J/m² for this one", "Ga₂AsP ends, before relaxing and in one cell of its face, in GaP, GaAs at 2.0 Å", "BaHCl ends, before relaxing and in one cell of its face, in Cl, H at 0.6 Å, Ba at 1.3 Å, Ba at 1.7 Å", "Ga₂AsP's indices are on its ordered cell's axes, and its (100) is the (110) face of its parent zincblende"], "other_endings": ["in the same DFT with Ga₂AsP ending in GaAs, GaP at 2.0 Å, which ranks 0.06 J/m² behind: valence offset −2.78 eV, conduction offset −0.11 eV, dipole −1.50 eV and work of separation 0.63 J/m², with a bare ionisation energy of 5.38 eV for Ga₂AsP and H–Ga nearest across (its joined cell's furthest atom, of Cl, moved 4.01 Å; less sure, for a rearranged joined cell)"], "bonding": "shortest distance across 1.69 Å (H–Ga, the film's atom first); contacts within 1.17 times their covalent radii and 0.7 Å of both atoms' shortest: H–Ga 1.8 per nm² at 1.69–1.72 Å, Cl–Ga 2.8 per nm² at 2.41–2.58 Å, Ba–P 4.6 per nm² at 3.09–3.41 Å", "structure": {"cell_A": [[-7.824, 5.561, 0.0], [-3.912, -11.122, 0.0], [0.0, 0.0, 56.0]], "symbols": "Ga As Ga P Ga As Ga P Ga As Ga P Ga As Ga P Ga As Ga P Ga As Ga P Ga As Ga P Ga As Ga P Ga As Ga P Ga As Ga P Ga As Ga P Ga As Ga P Ga As Ga P Ga As Ga P Ga As Ga P Ga As Ga P Ga As Ga P Ga As Ga P Ga As Ga P Ga As Ga P Ga As Ga P Ga As Ga P Ga As Ga P Ga As Ga P Ga As Ga P Ga As Ga P Ga As Ga P Ga As Ga P Ga As Ga P Ga As Ga P Cl H Ba Ba H Cl Cl H Ba Ba H Cl Cl H Ba Ba H Cl Cl H Ba Ba H Cl Cl H Ba Ba H Cl Cl H Ba Ba H Cl Cl H Ba Ba H Cl Cl H Ba Ba H Cl Cl H Ba Ba H Cl Cl H Ba Ba H Cl Cl H Ba Ba H Cl Cl H Ba Ba H Cl Cl H Ba Ba H Cl Cl H Ba Ba H Cl Cl H Ba Ba H Cl", "substrate_atoms": 120, "positions_from_the_learned_potential_A": [[-5.87, -1.01, 8.03], [-7.82, -5.39, 7.3], [-7.82, -4.13, 9.42], [-5.86, -2.78, 9.57], [-5.86, -1.41, 11.52], [-7.82, -5.52, 11.46], [-7.82, -4.12, 13.45], [-5.87, -2.78, 13.45], [-5.87, -1.44, 15.4], [-7.82, -5.56, 15.4], [-7.82, -4.12, 17.36], [-5.87, -2.78, 17.36], [-5.87, -1.44, 19.31], [-7.82, -5.56, 19.31], [-7.82, -4.12, 21.27], [-5.87, -2.78, 21.27], [-5.87, -1.44, 23.23], [-7.82, -5.56, 23.23], [-7.82, -4.14, 25.16], [-5.88, -2.77, 25.18], [-5.85, -1.43, 27.16], [-7.8, -5.63, 27.08], [-7.82, -3.86, 28.7], [-5.85, -2.68, 29.16], [-9.78, -6.57, 8.03], [-7.82, 0.17, 7.3], [-7.82, 1.43, 9.42], [-5.86, 2.78, 9.57], [-5.86, 4.15, 11.52], [-7.82, 0.04, 11.46], [-7.82, 1.44, 13.45], [-5.87, 2.78, 13.45], [-5.87, 4.12, 15.4], [-7.82, 0.0, 15.4], [-7.82, 1.44, 17.36], [-5.87, 2.78, 17.36], [-5.87, 4.12, 19.31], [-7.82, 0.0, 19.31], [-7.82, 1.44, 21.27], [-5.87, 2.78, 21.27], [-5.87, 4.12, 23.23], [-7.82, 0.0, 23.23], [-7.82, 1.46, 25.16], [-5.87, 2.8, 25.2], [-5.87, 4.08, 27.24], [-7.83, 0.0, 27.09], [-7.89, 1.66, 28.84], [-5.91, 2.83, 29.28], [-1.96, -1.01, 8.03], [-3.91, -5.39, 7.3], [-3.91, -4.13, 9.42], [-1.95, -2.78, 9.57], [-1.95, -1.41, 11.52], [-3.91, -5.52, 11.46], [-3.91, -4.12, 13.45], [-1.96, -2.78, 13.45], [-1.96, -1.44, 15.4], [-3.91, -5.56, 15.4], [-3.91, -4.12, 17.36], [-1.96, -2.78, 17.36], [-1.96, -1.44, 19.31], [-3.91, -5.56, 19.31], [-3.91, -4.12, 21.27], [-1.96, -2.78, 21.27], [-1.96, -1.44, 23.23], [-3.91, -5.56, 23.23], [-3.93, -4.1, 25.15], [-1.96, -2.76, 25.2], [-1.97, -1.4, 27.17], [-3.94, -5.57, 27.08], [-3.9, -3.92, 28.82], [-1.99, -2.59, 29.22], [-5.87, -6.57, 8.03], [-3.91, 0.17, 7.3], [-3.91, 1.43, 9.42], [-5.86, -8.34, 9.57], [-5.86, -6.97, 11.52], [-3.91, 0.04, 11.46], [-3.91, 1.44, 13.45], [-5.87, -8.34, 13.45], [-5.87, -7.0, 15.4], [-3.91, 0.0, 15.4], [-3.91, 1.44, 17.36], [-5.87, -8.34, 17.36], [-5.87, -7.0, 19.31], [-3.91, 0.0, 19.31], [-3.91, 1.44, 21.27], [-5.87, -8.34, 21.27], [-5.87, -7.0, 23.23], [-3.91, 0.0, 23.23], [-3.91, 1.44, 25.19], [-5.86, -8.35, 25.2], [-5.86, -7.08, 27.23], [-3.93, 0.02, 27.16], [-3.94, 1.51, 29.09], [-5.87, -8.29, 29.3], [-9.78, -1.01, 8.03], [-3.91, -10.95, 7.3], [-3.91, -9.69, 9.42], [-9.78, -2.78, 9.57], [-9.78, -1.41, 11.52], [-3.91, -11.08, 11.46], [-3.91, -9.68, 13.45], [-9.78, -2.78, 13.45], [-9.78, -1.44, 15.4], [0.0, 0.0, 15.4], [-3.91, -9.68, 17.36], [-9.78, -2.78, 17.36], [-9.78, -1.44, 19.31], [0.0, 0.0, 19.31], [-3.91, -9.68, 21.27], [-9.78, -2.78, 21.27], [-9.78, -1.44, 23.23], [0.0, 0.0, 23.23], [-3.91, -9.71, 25.21], [-9.78, -2.8, 25.14], [-9.8, -1.4, 27.04], [-7.81, 5.54, 27.2], [-3.85, -9.57, 29.06], [-9.77, -2.64, 28.98], [-6.78, 0.85, 48.7], [-8.31, 3.89, 48.27], [-5.72, 3.55, 47.56], [-5.46, -1.43, 47.08], [-10.77, -5.36, 46.44], [-4.41, 1.22, 45.71], [-7.85, 2.95, 45.1], [-5.4, -1.6, 44.47], [-10.7, -5.51, 43.7], [-6.5, 0.57, 43.37], [-3.97, 0.35, 42.59], [-5.46, 3.25, 42.02], [-1.05, -0.62, 41.3], [-6.45, 0.43, 40.72], [-3.92, 0.21, 39.94], [-7.55, 2.57, 39.62], [-5.03, 2.35, 38.84], [-10.42, -5.87, 38.26], [-6.02, -0.47, 37.55], [-7.5, 2.43, 36.97], [-4.98, 2.21, 36.19], [-0.77, -0.98, 35.82], [-10.01, -6.76, 35.07], [-3.59, -0.16, 34.36], [-6.97, 1.57, 33.8], [-0.79, -1.12, 32.9], [-6.07, 4.25, 32.37], [-5.66, -0.88, 31.96], [-3.93, 0.55, 30.48], [-8.23, -5.34, 30.57], [-2.87, -6.56, 48.7], [-4.4, -3.52, 48.27], [-1.81, -3.86, 47.56], [-9.37, -3.28, 47.08], [-2.94, -1.65, 46.44], [-8.32, -0.63, 45.71], [-3.93, -4.47, 45.1], [-9.32, -3.45, 44.47], [-2.88, -1.8, 43.7], [-2.58, -6.85, 43.37], [-7.88, -1.5, 42.59], [-1.54, -4.17, 42.02], [-4.96, -2.47, 41.3], [-2.53, -6.99, 40.72], [-7.83, -1.64, 39.94], [-3.64, -4.85, 39.62], [-8.94, 0.5, 38.84], [-2.6, -2.17, 38.26], [-9.93, -2.32, 37.55], [-3.59, -4.99, 36.97], [-8.89, 0.36, 36.19], [-4.65, -2.82, 35.86], [-2.12, -3.05, 35.06], [-7.49, -1.97, 34.63], [-3.12, -5.94, 33.96], [-4.51, -2.95, 33.13], [-2.03, -3.42, 32.4], [-9.53, -2.58, 32.06], [-7.12, -2.79, 31.91], [-8.21, 0.09, 30.88], [-6.78, -8.42, 48.7], [-8.31, -5.38, 48.27], [-5.72, -5.72, 47.56], [-1.55, 0.43, 47.08], [-6.86, -3.5, 46.44], [-4.41, -8.05, 45.71], [-7.85, -6.32, 45.1], [-1.49, 0.26, 44.47], [-6.79, -3.66, 43.7], [-6.5, -8.7, 43.37], [-3.97, -8.92, 42.59], [-5.46, -6.02, 42.02], [-8.87, -4.33, 41.3], [-6.45, -8.84, 40.72], [-3.92, -9.06, 39.94], [-7.55, -6.7, 39.62], [-5.03, -6.92, 38.84], [-6.51, -4.02, 38.26], [-2.11, 1.38, 37.55], [-7.5, -6.84, 36.97], [-4.98, -7.06, 36.19], [-8.61, -4.67, 35.89], [-6.07, -4.91, 35.15], [-3.71, -9.47, 34.31], [-7.12, -7.74, 33.72], [-8.68, -4.8, 33.35], [-6.07, -4.94, 32.53], [-1.89, 1.14, 31.96], [-3.63, -10.31, 30.6], [-3.75, -5.45, 30.71]], "relaxed_positions_A": [[-5.87, -1.01, 8.03], [-7.82, -5.39, 7.3], [-7.82, -4.13, 9.42], [-5.86, -2.78, 9.57], [-5.86, -1.41, 11.52], [-7.82, -5.52, 11.46], [-7.82, -4.12, 13.45], [-5.87, -2.78, 13.45], [-5.87, -1.44, 15.4], [-7.82, -5.56, 15.4], [-7.82, -4.12, 17.36], [-5.87, -2.78, 17.36], [-5.87, -1.44, 19.31], [-7.82, -5.56, 19.31], [-7.82, -4.12, 21.27], [-5.87, -2.78, 21.27], [-5.87, -1.44, 23.23], [-7.82, -5.56, 23.23], [-7.82, -4.14, 25.16], [-5.88, -2.76, 25.18], [-5.84, -1.44, 27.16], [-7.8, -5.63, 27.09], [-7.81, -3.87, 28.71], [-5.84, -2.68, 29.18], [-9.78, -6.57, 8.03], [-7.82, 0.17, 7.3], [-7.82, 1.43, 9.42], [-5.86, 2.78, 9.57], [-5.86, 4.15, 11.52], [-7.82, 0.04, 11.46], [-7.82, 1.44, 13.45], [-5.87, 2.78, 13.45], [-5.87, 4.12, 15.4], [-7.82, 0.0, 15.4], [-7.82, 1.44, 17.36], [-5.87, 2.78, 17.36], [-5.87, 4.12, 19.31], [-7.82, 0.0, 19.31], [-7.82, 1.44, 21.27], [-5.87, 2.78, 21.27], [-5.87, 4.12, 23.23], [-7.82, 0.0, 23.23], [-7.82, 1.46, 25.16], [-5.86, 2.8, 25.21], [-5.87, 4.07, 27.24], [-7.83, -0.0, 27.1], [-7.88, 1.66, 28.84], [-5.91, 2.83, 29.29], [-1.96, -1.01, 8.03], [-3.91, -5.39, 7.3], [-3.91, -4.13, 9.42], [-1.95, -2.78, 9.57], [-1.95, -1.41, 11.52], [-3.91, -5.52, 11.46], [-3.91, -4.12, 13.45], [-1.96, -2.78, 13.45], [-1.96, -1.44, 15.4], [-3.91, -5.56, 15.4], [-3.91, -4.12, 17.36], [-1.96, -2.78, 17.36], [-1.96, -1.44, 19.31], [-3.91, -5.56, 19.31], [-3.91, -4.12, 21.27], [-1.96, -2.78, 21.27], [-1.96, -1.44, 23.23], [-3.91, -5.56, 23.23], [-3.93, -4.1, 25.16], [-1.96, -2.77, 25.2], [-1.96, -1.41, 27.16], [-3.94, -5.57, 27.08], [-3.89, -3.93, 28.83], [-1.98, -2.6, 29.21], [-5.87, -6.57, 8.03], [-3.91, 0.17, 7.3], [-3.91, 1.43, 9.42], [-5.86, -8.34, 9.57], [-5.86, -6.97, 11.52], [-3.91, 0.04, 11.46], [-3.91, 1.44, 13.45], [-5.87, -8.34, 13.45], [-5.87, -7.0, 15.4], [-3.91, 0.0, 15.4], [-3.91, 1.44, 17.36], [-5.87, -8.34, 17.36], [-5.87, -7.0, 19.31], [-3.91, 0.0, 19.31], [-3.91, 1.44, 21.27], [-5.87, -8.34, 21.27], [-5.87, -7.0, 23.23], [-3.91, 0.0, 23.23], [-3.91, 1.45, 25.19], [-5.85, -8.35, 25.21], [-5.86, -7.08, 27.23], [-3.92, 0.03, 27.16], [-3.94, 1.51, 29.08], [-5.86, -8.29, 29.3], [-9.78, -1.01, 8.03], [-3.91, -10.95, 7.3], [-3.91, -9.69, 9.42], [-9.78, -2.78, 9.57], [-9.78, -1.41, 11.52], [-3.91, -11.08, 11.46], [-3.91, -9.68, 13.45], [-9.78, -2.78, 13.45], [-9.78, -1.44, 15.4], [0.0, 0.0, 15.4], [-3.91, -9.68, 17.36], [-9.78, -2.78, 17.36], [-9.78, -1.44, 19.31], [0.0, 0.0, 19.31], [-3.91, -9.68, 21.27], [-9.78, -2.78, 21.27], [-9.78, -1.44, 23.23], [0.0, 0.0, 23.23], [-3.91, -9.71, 25.21], [-9.78, -2.8, 25.15], [-9.8, -1.4, 27.05], [-7.8, 5.54, 27.2], [-3.84, -9.57, 29.05], [-9.77, -2.64, 29.0], [-6.78, 0.86, 48.7], [-8.3, 3.9, 48.27], [-5.71, 3.56, 47.56], [-5.45, -1.42, 47.08], [-10.76, -5.34, 46.44], [-4.4, 1.23, 45.71], [-7.84, 2.96, 45.1], [-5.4, -1.58, 44.47], [-10.7, -5.5, 43.7], [-6.49, 0.58, 43.37], [-3.96, 0.36, 42.59], [-5.45, 3.26, 42.01], [-1.04, -0.61, 41.3], [-6.44, 0.44, 40.72], [-3.91, 0.22, 39.94], [-7.54, 2.58, 39.62], [-5.02, 2.36, 38.84], [-10.42, -5.86, 38.26], [-6.01, -0.46, 37.55], [-7.49, 2.44, 36.97], [-4.97, 2.22, 36.19], [-0.77, -0.98, 35.81], [-10.01, -6.75, 35.08], [-3.6, -0.14, 34.37], [-6.97, 1.58, 33.78], [-0.82, -1.1, 32.92], [-6.09, 4.28, 32.37], [-5.67, -0.89, 31.98], [-3.93, 0.56, 30.48], [-8.22, -5.38, 30.54], [-2.87, -6.55, 48.7], [-4.39, -3.51, 48.27], [-1.8, -3.85, 47.56], [-9.37, -3.27, 47.08], [-2.94, -1.64, 46.44], [-8.31, -0.62, 45.71], [-3.93, -4.45, 45.1], [-9.31, -3.44, 44.47], [-2.87, -1.79, 43.7], [-2.58, -6.84, 43.37], [-7.87, -1.49, 42.59], [-1.54, -4.16, 42.01], [-4.96, -2.46, 41.3], [-2.53, -6.97, 40.72], [-7.83, -1.63, 39.94], [-3.63, -4.84, 39.62], [-8.93, 0.51, 38.84], [-2.59, -2.15, 38.26], [-9.92, -2.31, 37.55], [-3.58, -4.97, 36.97], [-8.88, 0.37, 36.19], [-4.66, -2.82, 35.85], [-2.12, -3.05, 35.05], [-7.49, -1.96, 34.63], [-3.11, -5.94, 33.95], [-4.5, -2.94, 33.13], [-2.03, -3.42, 32.39], [-9.53, -2.57, 32.08], [-7.13, -2.8, 31.9], [-8.21, 0.08, 30.86], [-6.78, -8.4, 48.7], [-8.3, -5.37, 48.27], [-5.71, -5.71, 47.56], [-1.54, 0.44, 47.08], [-6.85, -3.49, 46.44], [-4.4, -8.04, 45.71], [-7.84, -6.31, 45.1], [-1.48, 0.27, 44.47], [-6.78, -3.65, 43.7], [-6.49, -8.69, 43.37], [-3.96, -8.91, 42.59], [-5.45, -6.01, 42.01], [-8.87, -4.31, 41.3], [-6.44, -8.83, 40.72], [-3.91, -9.04, 39.94], [-7.54, -6.69, 39.62], [-5.02, -6.91, 38.84], [-6.5, -4.01, 38.26], [-2.1, 1.39, 37.55], [-7.49, -6.83, 36.97], [-4.97, -7.04, 36.19], [-8.61, -4.66, 35.89], [-6.07, -4.9, 35.16], [-3.73, -9.45, 34.31], [-7.13, -7.73, 33.7], [-8.68, -4.79, 33.36], [-6.09, -4.95, 32.54], [-1.9, 1.15, 31.97], [-3.64, -10.31, 30.59], [-3.75, -5.46, 30.72]], "largest_force_eV_per_A": 0.021}, "notes_on_the_results": {"warnings": ["The joined cell has rearranged, moving an atom of Cl in BaHCl by 3.9 Å, and another search could end elsewhere."]}, "run_times": ["structure search with the learned potential PET-MAD and D3 (210 atoms): 612 s on 16 vCPUs (AMD EPYC).", "r²SCAN+rVV10 potentials and edges of a bulk crystal in our DFT code, 2 runs (4 to 6 atoms): 5 to 7 s each on 16 vCPUs (AMD EPYC, Intel Xeon).", "HSE06 band edges of a bulk crystal in our DFT code, 2 runs (4 to 6 atoms): 6 s each on 16 vCPUs (AMD EPYC).", "r²SCAN+rVV10 relaxation of a slab in our DFT code, 5 runs (90 to 210 atoms): 61 to 585 s each on 16 vCPUs (AMD EPYC).", "r²SCAN+rVV10 single point of a slab in our DFT code, 5 runs (90 to 210 atoms): 23 to 250 s each on 16 vCPUs (AMD EPYC, Intel Xeon)."]}